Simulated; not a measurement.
{"property": "local vibrational modes of a defect", "host": "orthorhombic Si₂N₂O", "formula": "Si2N2O", "defect": "O on a site of N paired with a vacancy of Si", "symbol": "O_N–v_Si", "charge": "-3", "space_group_of_the_host": "Cmc2_1", "series": ["Local modes of O on a site of N paired with another defect, in orthorhombic Si₂N₂O", "Local modes of O_N–v_Si in orthorhombic Si₂N₂O, by charge", "Local modes of O_N–v_Si(-3) across hosts"], "method": "Every value is calculated by DFT, and not measured, in the plane-wave PAW program VASP 6.6.1, and is in the meta-GGA r²SCAN unless it's under another method's name. The cell has 80 sites, on the lattice of r²SCAN in our DFT code, with one mean-value k-point, a cutoff of 500 eV and the PAW files N_GW_new, O_GW_new and Si. Its charge has a uniform background, and its forces no correction for that. Each run began with a rough one in PBEsol, from neutral atoms, whose mismatch in charge can set off a BRMIX warning there. The form and spin that it starts from were the lowest at this charge in HSE06, in a search of many sites, shapes and spins in our DFT code, on an earlier build, in which this charge is stable for some Fermi levels. That leaves out states whose carrier spreads into the host's bands. Such a search misses a lower form in about 4% of cases. r²SCAN relaxed that start, and moved the light atom (O#1) by ±0.02 Å along three axes. The other force constants began as the perfect supercell's in r²SCAN, with guessed springs for new bonds. Those that a local mode needs were then calculated, by further moves along it, until at least 95% of it lay along calculated moves. That analysis is by our own code. To compare methods, the screened hybrid HSE06 and the GGAs PBEsol and RPBE were each set to relax the defect in that cell, and to move one light atom there along its stiffest axis. All keep that one lattice. Each method's own would change its values. There is no dispersion term, spin–orbit coupling, temperature or zero-point expansion of the lattice.", "lab_check": "For modes of heavier atoms, r²SCAN passed a check against 45 measured lines in semiconductors, with none in an oxide. It found no mode for one. Its harmonic values of the rest were 2.0% off on average and 9% at worst, and its changes between defects in one host were 8% off, with the right sign in 269 of the 270 that were over 3%. HSE06 was about 2% off, and PBEsol and RPBE 3 to 4% too low. Over both H and heavier atoms, 45 isotope shifts were 4.6% off. Most of the measured lines were read in abstracts, reviews and tables, and no mode in a gap of the host's bands was among them.", "known_error": "In 95 defects in oxides, nitrides and other crystals with wide gaps, a cell of about twice this size changed local modes by 0.5% on average and 2.6% at most, but for one that relaxed otherwise. A 2×2×2 k-mesh changed those of about 120 defects by 0.2% on average and 3% at most. Harder PAW files at 950 eV changed 115 defects' modes by 0.5% on average and 7% at most. Moving every atom changed three defects' by at most 0.2%. A mode near a band's edge can count as local in one cell and not in another, and one can be missed if it's weakly localised, above all in a gap, or if it lies mostly on a displaced neighbour. Under 1,000 cm⁻¹ HSE06's values, which come from its forces, are now and then rough. ", "definitions": "A local mode here lies outside the perfect crystal's phonon bands (over 1% above their top, or in a gap and 2.5% clear of them), and has at least 30% of its kinetic energy on the light atoms and their neighbours. The defect's other atoms may have modes of their own, which are given apart, and only where they were calculated and lie over 2% above the bands. The point group is that of the atoms within about 3 Å of the defect, to 0.05 Å. Modes that it makes degenerate are given as one, at their mean, since the cell's shape and its k-points can split them, and can lower the point group too. Wavenumbers are harmonic unless they're called anharmonic, and are for each element's commonest isotope. Whether a mode shows in infrared absorption or Raman scattering isn't calculated. A light atom's force constants and own wavenumbers are with every other atom held, along its three principal axes, and aren't lines of a spectrum. Its quartiles are those of the wavenumbers among which its kinetic energy along that axis is shared once all atoms move. Inside the host's bands these are rough, since they rest mostly on the perfect crystal's force constants, and are no sharp lines. A small v is a vacancy.", "structure_in_r²SCAN": {"shape": "One Si lies between the sites, with 3 O at 1.61 to 1.67 Å and 1 N at 1.74 Å. One O lies on a 3-fold site of N, with 2 Si at 1.60 to 1.61 Å. A 4-fold site of Si is empty, 1.24 Å from the Si and 1.76 Å from the O. A 4-fold site of Si is empty, 1.99 Å from the Si and 1.80 Å from the O. The two empty sites are 2.94 Å apart. Those two atoms are 1.61 Å apart.", "point_group": "C1", "atoms_Å": {"O#1": "0.000 0.000 0.000", "Si#2": "0.900 -1.136 -0.678", "Si#3": "-0.923 0.822 1.029"}, "largest_force_left_eV/Å": 0.01}, "electrons_in_r²SCAN": {"net_spin_μB": 0, "least_gap_within_one_spin_at_the_k_point_eV": 4.81, "energies_of_other_net_spins_above_it_unrelaxed_eV": {"2 μB": 5.18}}, "top_of_the_host's_phonon_bands_in_r²SCAN": "1209 cm⁻¹, from the force constants of a perfect cell of 160 sites. Those lack the long-range field of the longest longitudinal optical waves, which may lie higher, or in a gap. Without that field a gap among the optical bands can also close, and a mode in it then isn't listed.", "local_modes": "In r²SCAN none was found about O#1, whose motion is shared among the host's own modes, or only weakly localised.", "modes_above_the_bands_on_the_defect's_other_atoms": [{"r²SCAN_wavenumber_cm⁻¹": 1281, "atom_with_the_largest_share": "N (61%), 3.0 Å from the nearest light atom, with Si at 1.61 Å and Si at 1.62 Å"}, {"r²SCAN_wavenumber_cm⁻¹": 1239, "atom_with_the_largest_share": "N (37%), 3.0 Å from the nearest light atom, with Si at 1.62 Å and Si at 1.63 Å"}], "light_atoms_in_r²SCAN": [{"atom": "O#1", "neighbours_Å": {"Si#2": 1.6, "Si#3": 1.608}, "angle_between_them_°": 163, "principal_axes": [{"axis": "-0.58 0.62 0.53", "force_constant_eV/Å²": 65.1, "own_wavenumber_cm⁻¹": 1052, "quartiles_cm⁻¹": [1030, 1180, 1180]}, {"axis": "-0.03 -0.66 0.75", "force_constant_eV/Å²": 8.02, "own_wavenumber_cm⁻¹": 369, "quartiles_cm⁻¹": [280, 340, 370]}, {"axis": "0.81 0.42 0.40", "force_constant_eV/Å²": 4.99, "own_wavenumber_cm⁻¹": 291, "quartiles_cm⁻¹": [180, 250, 340]}]}], "own_wavenumber_of_O#1_along_its_stiffest_axis": {"by_method_cm⁻¹": {"r²SCAN": 1052, "HSE06": 1056, "PBEsol": 1037, "RPBE": 1031}, "methods'_range_as_%_of_their_mean": 2.4}, "bonds_by_method_Å": {"mean from O#1 to Si#2 and Si#3": {"r²SCAN": 1.604, "HSE06": 1.603, "PBEsol": 1.61, "RPBE": 1.614}}, "host_crystal": {"primitive_cell_Å": ["0.0000 0.0000 4.8559", "4.4423 2.7505 0.0000", "-4.4423 2.7505 0.0000"], "supercell_matrices": {"80 sites": [[0, 2, 0], [1, -1, -2], [-2, 1, 0]]}}, "run_times": ["r²SCAN relaxation, force constants and local modes, in VASP, in the small cell (79 atoms): 2,773 s on 16 vCPUs (Intel Xeon).", "HSE06 relaxation and displacements, in VASP, in the small cell (79 atoms): 1,243 s on 32 vCPUs (AMD EPYC).", "PBEsol relaxation and displacements, in VASP, in the small cell (79 atoms): 497 s on 16 vCPUs (AMD EPYC).", "RPBE relaxation and displacements, in VASP, in the small cell (79 atoms): 537 s on 16 vCPUs (AMD EPYC).", "r²SCAN single point at another spin, in VASP, in the small cell (79 atoms): 211 s on 16 vCPUs (AMD EPYC)."]}